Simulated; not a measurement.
{"formula": "AgUO2(AsO4)", "space_group": "P-1", "property": "orbital make-up of the electronic states", "method": {"name": "r²SCAN, with Löwdin's projections of the states", "program": "our DFT code", "known_error": "In our tests on 61 crystals, our DFT code and VASP agreed within 0.05 eV on a centre and 1 point on a share nine times in ten, but another choice of orbitals often changes a share by 10 to 60% of itself, and typically moves a centre by 0.1 eV, or by 0.3 for an early metal's d and 0.7 for a metal's p."}, "notes": ["Our DFT code projects the states on free atoms' orbitals, made orthogonal by Löwdin's method, and our own script averages over energy, so counts and shares are approximate.", "A shell's centre is the mean energy of the middle 80% of its filled states, over all its element's atoms, and its marks are the means around their 10% and 90% points. Its count includes its share of the bonds, so a formally empty shell has one too.", "What a shell has below the lowest energy that is counted, as in the 2s bands of N, O and F, is left out, so its count can be short.", "Energies are from the valence-band top, and states are counted down to −12 eV, or −17 for As 4s. A shell may have gaps between its marks, so its centre is a mean and needn't be a level. Weight in a distant band can pull a mark far out, and the centre too.", "In reality the 5f states of U are much changed by spin–orbit coupling and by correlation, which are left out, so their figures are only a rough guide.", "The shares of the highest filled and the lowest empty state are means over any states that are degenerate with them. Those within 0.3 eV can differ, since a flatter band nearby can outweigh that state.", "The rest of the states lies in shells that aren't named, such as most elements' outer s, or in no orbital, as between the atoms. Most metals' empty p shells aren't projected on, so their neighbours' counts and shares take in part of that weight.", "The d shell of U is wide enough to take in part of the neighbours' states, so its weight in the filled states can be too high.", "The remaining notes are on the crystal's structure and ground state.", "Where empty 5f levels set the gap, that in r²SCAN can be far narrower than a hybrid functional's, and we haven't tested it against measurement.", "With spin–orbit coupling a gap in r²SCAN is usually too narrow, so it needn't be nearer the real one than the gap without."], "values": {"filled_shells": {"Ag 4d": {"electrons_per_atom": 9.9, "centre_eV": -1.05, "lower_mark_eV": -2.9, "upper_mark_eV": -0.2}, "U 6d": {"electrons_per_atom": 1.7, "centre_eV": -4.09, "lower_mark_eV": -6.4, "upper_mark_eV": -2.5}, "U 5f": {"electrons_per_atom": 2.6, "centre_eV": -2.45, "lower_mark_eV": -4.2, "upper_mark_eV": -0.7}, "As 4s": {"electrons_per_atom": 0.5, "centre_eV": -9.04, "lower_mark_eV": -9.4, "upper_mark_eV": -8.3}, "As 4p": {"electrons_per_atom": 1.1, "centre_eV": -5.51, "lower_mark_eV": -6.1, "upper_mark_eV": -3.3}, "O 2p": {"electrons_per_atom": 4.7, "centre_eV": -3.16, "lower_mark_eV": -5.9, "upper_mark_eV": -1.3}}, "shares_within_0.3_eV_of_the_valence_band_top_percent": {"Ag 4d": 63, "O 2p": 23, "U 5f": 8, "U 6d": 1, "the rest": 4}, "shares_within_0.3_eV_of_the_conduction_band_bottom_percent": {"U 5f": 97, "O 2p": 1, "the rest": 1}, "shares_of_the_highest_filled_state_percent": {"Ag 4d": 59, "O 2p": 29, "U 5f": 7, "the rest": 4}, "shares_of_the_lowest_empty_state_percent": {"U 5f": 99}}, "structure": {"cell": {"a": 5.493, "b": 5.846, "c": 9.547, "alpha": 92.22, "beta": 80.5, "gamma": 77.06}, "sites": [["Ag", "2i", 0.1041, 0.5292, 0.2095], ["U", "1a", 0, 0, 0], ["U", "1h", 0.5, 0.5, 0.5], ["As", "2i", 0.4308, 0.9851, 0.2677], ["O", "2i", 0.184, 0.6975, -0.0135], ["O", "2i", 0.1957, 0.569, 0.6173], ["O", "2i", 0.2438, 0.102, 0.1515], ["O", "2i", 0.2639, 0.0982, 0.8156], ["O", "2i", 0.3388, 0.749, 0.335], ["O", "2i", 0.3895, 0.1972, 0.3988]], "relaxed_in": "r²SCAN", "starting_structure": "a guess, made by putting other elements into another crystal's structure, and relaxing or resizing it with learned potentials"}, "ground_state": {"method": "r²SCAN", "program": "our DFT code", "energy_above_hull_meV_per_atom": 0, "magnetic_order": "none"}, "run_times": {"this_property": ["Our DFT code, r²SCAN single point with density of states (18 atoms, 75 k-points, 660-point k-mesh for the density of states): 44 s on 16 vCPUs (AMD EPYC)."]}}